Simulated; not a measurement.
{"title": "Diffusion of Al through TaC, as an interstitial", "series": ["Al in conducting carbides, between the sites", "Guests in TaC, between the sites"], "method": "Plane-wave PAW DFT in our DFT code, in a neutral periodic cell of the ideal crystal, of fixed size, at 0 K, with no zero-point energy or spin–orbit coupling. The learned potential PET-OMat-S 1.0 proposed starting structures, and gives none of the values. r²SCAN relaxed them with quicker settings: a 2×2×2 k-mesh, a smearing of 0.2 eV, coarser grids, larger cores for a host's late metals, and plane waves that fade out around 390 eV. r²SCAN's energies are single points at those structures, on a 5×5×5 mesh (interpolated from a coarser one) with that cutoff at 390 eV and a search for lower electronic and magnetic states, and are extrapolated from a smearing of 0.1 eV to none. PBEsol, RPBE and optB86b-vdW gave single points on the coarse mesh, with spin only where r²SCAN has moments and with those structures stretched to each one's own lattice, and take r²SCAN's correction for the mesh. HSE06 did likewise at r²SCAN's lattice, for r²SCAN's lowest form and highest saddle alone, though a hybrid on so coarse a mesh is unreliable in a conductor. Tantalum has 13 valence electrons.", "search": "The potential found 3 forms and tried 36 paths between them. r²SCAN then made 8 relaxations, screened the saddles that could matter by single points, and made 1 climbing-image elastic band, from bent starts. No saddle's vibrations were calculated. The search lets the guest push out a host atom that stays near, but adds no other defect to the ideal crystal. This is diffusion through the perfect lattice, while in a real film grain boundaries are often much faster.", "definitions": "The migration barrier is the highest saddle of the lowest path found on which the guest can travel without end, over the defect's lowest form. The highest saddle over the guest's own element is the solution energy plus the barrier. The guest comes from face-centred cubic Al. The host's formation energy takes its carbon from diamond. A relaxation volume is by how much the defect would swell a free crystal, and directions are on the conventional cell's three axes.", "known_errors": "Interstitials' barriers in compounds haven't been checked against measurements. In tests, a final mesh 1.6 times as dense moved 9 barriers by 0.01 eV on average (0.4% of their size, and 0.03 eV at most), and 21 vacancies' formation energies by 0.03 eV on average (1.4% of their size, and 0.13 eV at most). Cells of twice the size moved 14 barriers by 0.09 eV on average (3.0% of their size, and 0.39 eV at most), and 12 vacancies' formation energies by 0.07 eV on average (2.3% of their size, and 0.29 eV at most). VASP in our DFT code's place moved 7 barriers by 0.01 eV on average (0.3% of their size, and 0.02 eV at most), and 4 vacancies' formation energies by 0.01 eV on average (0.3% of their size, and 0.02 eV at most). The search can miss a lower path or form. Of 53 routes that a test searched again, twice as hard and with other potentials, 4 ended with a saddle or a resting form over 0.1 eV lower, and 2 with one that much higher, by up to 23% of the barrier. ", "host": {"name": "TaC", "structure": "rock salt", "space_group": "Fm-3m (225)", "r²SCAN lattice constants, Å": [4.462, 4.462, 4.462], "r²SCAN bulk modulus, GPa": 336, "supercell": "128 sites, at least 12.62 Å from their images", "formation energy, eV per atom": {"r²SCAN": -0.74, "PBEsol": -0.68, "RPBE": -0.65, "optB86b-vdW": -0.7}, "r²SCAN mean Bader charges, e": {"Ta": 2.01, "C": -2.01}, "r²SCAN chemical potentials, in eV from the pure elements'": {"Ta-rich (where C vacancies cost nothing)": {"Ta": -0.85, "C": -0.63}, "C-rich": {"Ta": -1.48, "C": 0.0}}}, "values": {"migration barrier, eV": {"r²SCAN": 2.5, "PBEsol": 2.47, "RPBE": 2.36, "optB86b-vdW": 2.44, "HSE06": 2.55}, "solution energy, eV": {"r²SCAN": 8.1, "PBEsol": 8.24, "RPBE": 8.0, "optB86b-vdW": 8.01}, "highest saddle over the guest's own element, eV": {"r²SCAN": 10.6, "PBEsol": 10.71, "RPBE": 10.35, "optB86b-vdW": 10.45}, "directions": "That barrier is for travel in all three dimensions.", "agreement": "r²SCAN, PBEsol, RPBE and optB86b-vdW put the migration barrier from 2.36 to 2.50 eV, a spread of 6% of r²SCAN's value."}, "rates": {"about": "Each is log₁₀ of a rate in s⁻¹, as ν exp(−E/kT) with that functional's energy. ν is 9.4 THz, the frequency in a sine-shaped well of the limiting hop's r²SCAN height, length and mass. That leaves out the entropy and the number of equivalent hops, which can add two or more decades, and an error of 0.1 eV is 0.75 decades at 400 °C.", "one interstitial's passages over the highest saddle": {"100 °C": {"r²SCAN": -20.8, "PBEsol": -20.5, "RPBE": -18.8, "optB86b-vdW": -20.0}, "400 °C": {"r²SCAN": -5.7, "PBEsol": -5.6, "RPBE": -4.7, "optB86b-vdW": -5.3}, "800 °C": {"r²SCAN": 1.2, "PBEsol": 1.4, "RPBE": 1.9, "optB86b-vdW": 1.5}}}, "the lowest form, in r²SCAN": {"form": "The guest lies off the sites, 1.93 Å from the nearest.", "guest's nearest atoms' distances, Å": {"C": [1.92, 1.92, 1.92, 1.92], "Ta": [2.35, 2.35, 2.35, 2.35]}, "guest's Bader charge, e": 2.34, "guest's Bader volume, Å³": 3.0, "guest's moment, μB": 0.0, "relaxation volume, Å³": 18.5, "atoms around the guest (x y z from it, Å)": "C -1.11 -1.11 -1.11; C 1.11 1.11 -1.11; C 1.11 -1.11 1.11; C -1.11 1.11 1.11; Ta 1.36 1.36 1.36; Ta -1.36 1.36 -1.36; Ta 1.36 -1.36 -1.36; Ta -1.36 -1.36 1.36"}, "the highest saddle, in r²SCAN": {"on a hop in which": "the guest moves 2.23 Å", "guest's nearest atoms' distances, Å": {"C": [1.82, 1.82], "Ta": [2.18, 2.33]}, "guest's Bader charge, e": 2.3, "guest's Bader volume, Å³": 3.5, "guest's moment, μB": 0.0, "relaxation volume, Å³": 21.0, "atoms around the guest (x y z from it, Å)": "C -1.56 0.01 0.94; C 0.94 0.01 -1.56; Ta 1.54 0.00 1.54; Ta -1.64 0.01 -1.64; C 0.90 2.03 0.90; C 0.90 -2.03 0.90; Ta -1.40 -2.26 0.92; Ta 0.92 -2.26 -1.40; Ta -1.40 2.27 0.92; Ta 0.92 2.27 -1.40; C -1.36 -2.19 -1.37; C -1.37 2.22 -1.37; Ta -1.40 0.01 3.19; Ta 3.19 0.01 -1.40"}, "path": {"about": "Energies here are r²SCAN's with the quicker settings, over form A, which is the lowest with the final ones. These hops can be repeated without end, and each round advances the guest by 1.58 Å along [0 1 -1] on average.", "forms": {"A": {"energy, eV": 0.0, "form": "The guest lies off the sites, 1.93 Å from the nearest."}}, "hops": [{"from": "A", "to": "A", "in which": "the guest moves 2.23 Å", "top, eV": 2.45}]}, "run_times": ["r²SCAN relaxation of the perfect supercell, in our DFT code (128 atoms): 65 s on 16 vCPUs (AMD EPYC).", "r²SCAN single points at the full cutoff, on the fine mesh with a search for lower electronic states, and on the coarse mesh, in our DFT code, 3 runs (128 to 129 atoms): 624 to 910 s each on 16 vCPUs (AMD EPYC).", "single points in PBEsol, RPBE, optB86b-vdW, in our DFT code, 2 runs (128 to 129 atoms): 100 to 279 s each on 8 vCPUs (AMD EPYC).", "relaxations of a reference crystal or molecule in each functional, in our DFT code, 8 runs (1 to 8 atoms): 4 to 22 s each on 8 vCPUs (AMD EPYC, Intel Xeon).", "a search for forms and paths with the learned potential PET-OMat-S 1.0, which only proposes structures (129 atoms): 525 s on 8 vCPUs (Intel Xeon).", "a stretch of the search for the lowest path, which is many r²SCAN relaxations and elastic bands, in our DFT code (129 atoms): 988 s on 16 vCPUs (AMD EPYC).", "single points in HSE06, in our DFT code (129 atoms): 37 s on one H200."]}